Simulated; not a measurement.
{"formula": "Rb2In2SnO6", "space_group": "C2/m", "property": "effective masses", "method": {"name": "r²SCAN without spin–orbit coupling or phonons, as the bare bands' conductivity masses, averaged over each edge's carriers at 300 K", "program": "The DFT code and BoltzTraP2 26.3.1", "known_error": "We have no test on bands as narrow as its holes', whose masses depend strongly on the functional, and whose real carriers often hop as small polarons, while in our tests the electrons' masses of 12 semiconductors were 8% off HSE06's."}, "notes": ["A carrier's mass is the harmonic mean over directions.", "The distance to the next band is the least at one k-point, among the states within 0.1 eV of the edge.", "Coordinates of k are in the reciprocal axes of the conventional cell.", "The remaining notes are on the crystal's structure and ground state.", "The gap in r²SCAN is typically 20 to 30% too narrow, by our tests."], "structure": {"cell": {"a": 5.651, "b": 9.738, "c": 6.855, "beta": 106.56}, "sites": [["Rb", "4g", 0, 0.169, 0], ["In", "4h", 0, 0.3345, 0.5], ["Sn", "2c", 0, 0, 0.5], ["O", "4i", 0.2601, 0, 0.3348], ["O", "8j", 0.2156, 0.1609, 0.6661]], "relaxed_in": "r²SCAN", "starting_structure": "a guess, made by putting other elements into another crystal's structure, and relaxing or resizing it with learned potentials"}, "values": {"electron_mass_mₑ": 0.34, "electron_masses_by_direction_mₑ": {"along a": 0.31, "along b": 0.31, "normal to the ab plane": 0.45}, "electron_density_of_states_mass_mₑ": 0.34, "effective_density_of_conduction_states_at_300_K_per_cm3": 5.1e+18, "conduction_bottom_at": "Γ", "distance_to_the_next_conduction_band_eV": 3.21, "hole_mass_mₑ": 3.9, "hole_masses_by_direction_mₑ": {"along b": 1.8, "at 8° from a": 6.7, "at 8° from the normal to the ab plane": 22}, "hole_density_of_states_mass_mₑ": 8.3, "effective_density_of_valence_states_at_300_K_per_cm3": 6e+20, "valence_top_at": "near k = (0.29, 1, −0.26)", "distance_to_the_next_valence_band_eV": 0.0}, "ground_state": {"method": "r²SCAN", "program": "dft", "energy_above_hull_meV_per_atom": 0, "magnetic_order": "none"}, "run_times": {"this_property": ["r²SCAN single point with band energies, 2 runs (11 atoms, 48 k-points): 16 s (bands at 1 k-point) and 20 s (bands at 88 k-points) on 4 vCPUs (Intel Xeon).", "r²SCAN single point with band energies, 4 runs (11 atoms, 48 k-points): from 9 s to 16 s (both of those: bands at 320 k-points) on 16 vCPUs, summing to 50 s.", "BoltzTraP2, band interpolation and Boltzmann transport (11 atoms, 8 bands, 613 irreducible k-points): 10 s on 4 vCPUs (AMD EPYC).", "Together these used 16 vCPU-minutes."]}}